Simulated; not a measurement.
{"material": "P6₃/mmc Ti(10-10) on P4/nmm AcOCl(001)", "family": "metals on semiconductors and insulators", "design": {"substrate": "AcOCl", "film": "Ti", "fit": 1}, "method": "One abrupt interface between two stoichiometric slabs in vacuum, at 0 K, with the film strained to the substrate. Indices are on the axes of each space group's standard setting. Each crystal was relaxed beforehand in r²SCAN+rVV10 in VASP. The learned potential PET-MAD ranked its faces and endings, and with D3 chose the arrangement, and but for magnetic metals and some other magnets set the film's thinning and inner displacements and each slab's far face, which DFT holds as they are. r²SCAN+rVV10 in our DFT code (PAW, 480 eV, dipole correction) relaxed up to 6 Å on each side of the interface, and the same atoms of each slab alone, for up to three pairs of endings. The values are those of the pair with the highest work of separation less the cost of its two cuts, which is the potential's less what the bare slabs gain in DFT. Band edges are those of the unstrained bulk crystals in HSE06, plus any spin–orbit shift from r²SCAN in VASP, lined up by the atoms' potentials in each slab's middle, and followed to the interface along any field there.", "check_against_measurements": {"summary": "The barriers were compared with published measurements on 249 pairs, whatever face was measured and with a pair's two barriers related by its measured gap, and were 0.45 eV off for electrons and 0.53 for holes (root mean square), with the largest misses on wide gaps. Their differences between two substrates under one metal beat predicting none, though for electrons only narrowly without the gaps of over 5 eV, but those between two metals on one substrate didn't: they were 0.44 eV off against 0.38, though 70% of those measured at 0.2 eV or more had the right sign. The works were compared with those of 62 pairs, mostly from liquid drops on ceramics or glass and then raised by 28% (the median by which the solid metals' calculated surface energies exceed their liquids' measured surface tensions), and were 0.76 J/m² too high on average, most of all on nitrides, SiC and diamond, and their differences were worse than predicting none (1.04 against 0.54 J/m²). The dipole is unchecked. Where two metals' barriers were calculated to differ by 0.65 eV or more, the measured difference was typically a third of that, so a ranking of metals is the calculation's, and may not hold in real contacts. The 25 electron barriers that were calculated at 0.6 eV or less, with 1.5 eV or more for holes, were 0.5 eV too low on average. About a fifth of the library was added after this comparison: most of its magnets, ordered alloys and semimetals, every crystal of over 24 atoms, and those with Pr, Nd or a noble gas. Eleven electron barriers with those metals, seven of them Cr's, were then 0.77 eV off, or 0.43 without Cr on BN, which was 2.2 eV too low. Three more were stopped unfinished.", "properties": {"electron barrier": {"bar": "missed, with an error in a change of substrate of 0.63 eV, against a bar of 0.40 and 1.31 for predicting no change", "least_change_taken_as_resolved": "0.65 eV"}, "hole barrier": {"bar": "missed, with an error in a change of substrate of 0.80 eV, against a bar of 0.40 and 1.71 for predicting no change", "least_change_taken_as_resolved": "0.8 eV"}}, "failed": {"a barrier's change between two metals on one substrate": "an error of 0.44 eV, against a bar of 0.40 and 0.38 for predicting no change", "work of separation": "an error in a change of 1.04 J/m², against a bar of 0.45 and 0.54 for predicting no change"}}, "known_limit": "Against measurements of liquid metals on crystals with a gap, this method's works of separation did worse than predicting no change. They are those of ideal, clean faces, and can be many times the measured ones, above all on diamond, SiC and nitrides.", "warnings": ["Nothing tests how far the two crystals would react in time, or whether this interface could be grown. Other faces, endings or oxygen contents can give very different values."], "substrate": {"formula": "AcOCl", "space_group": "P4/nmm", "lattice_lengths_A": [4.239, 4.239, 7.088], "face": "(001)", "cells_in_the_ending": 1, "outer_planes_before_relaxing": "Cl, Ac at 1.3 Å, O₂ at 2.6 Å", "on_the_relaxed_bare_face": "each element's outermost atom lies at a depth of 0.0 Å for Cl, 1.4 Å for Ac and 2.7 Å for O", "hse06_gap_eV": 5.69, "r2scan_rvv10_gap_without_spin_orbit_coupling_eV": 4.69, "spin_orbit_coupling_included": true, "bare_ionisation_energy_eV": 7.68, "bare_electron_affinity_eV": 1.99}, "film": {"formula": "Ti", "space_group": "P6_3/mmc", "lattice_lengths_A": [2.93, 2.93, 4.638], "face": "(10-10)", "cells_in_the_ending": 1, "outer_planes_before_relaxing": "Ti, Ti at 0.8 Å, Ti at 2.5 Å", "note": "The lattice lengths are the unstrained crystal's, and the bare levels the strained film's.", "bare_work_function_eV": 4.0}, "fit": "4 cells of Ti(10-10) on 3 of AcOCl(001), with [1-210] along [110], in 53.9 Å² and 94 atoms; the film is strained by +2.3% and −3.0% in the plane and −0.2% along its normal", "values": {"electron_barrier_eV": 1.0, "hole_barrier_eV": 4.69, "work_of_separation_J_per_m2": 1.0, "shortest_distance_across_A": 2.56, "interface_dipole_eV": 1.01}, "standard_errors": {}, "definitions": {"electron_barrier_eV": "The substrate's conduction edge less the Fermi level.", "hole_barrier_eV": "The Fermi level less the substrate's valence edge.", "work_of_separation_J_per_m2": "The energy to part the interface into two relaxed slabs, with the film still strained.", "shortest_distance_across_A": "The shortest distance between an atom of the substrate and one of the film.", "interface_dipole_eV": "How far joining raises the film's levels against the substrate's, from where a common vacuum level puts them."}, "search": ["the learned potential PET-MAD, with D3's dispersion, relaxed 32 placings, and has a work of separation of 1.32 J/m² for this one", "AcOCl ends, before relaxing and in one cell of its face, in Cl, Ac at 1.3 Å, O₂ at 2.6 Å", "Ti ends, before relaxing and in one cell of its face, in Ti, Ti at 0.8 Å, Ti at 2.5 Å"], "other_endings": [], "bonding": "shortest distance across 2.56 Å (Ti–Cl, the film's atom first); contacts within 1.17 times their covalent radii and 0.7 Å of both atoms' shortest: Ti–Cl 14.8 per nm² at 2.56–2.62 Å, Ti–Ac 3.7 per nm² at 4.15 Å", "structure": {"cell_A": [[4.239, 4.239, 0.0], [-8.478, 4.239, 0.0], [0.0, 0.0, 44.8]], "symbols": "Cl Ac O O Ac Cl Cl Ac O O Ac Cl Cl Ac O O Ac Cl Cl Ac O O Ac Cl Cl Ac O O Ac Cl Cl Ac O O Ac Cl Cl Ac O O Ac Cl Cl Ac O O Ac Cl Cl Ac O O Ac Cl Ti Ti Ti Ti Ti Ti Ti Ti Ti Ti Ti Ti Ti Ti Ti Ti Ti Ti Ti Ti Ti Ti Ti Ti Ti Ti Ti Ti Ti Ti Ti Ti Ti Ti Ti Ti Ti Ti Ti Ti", "substrate_atoms": 54, "positions_from_the_learned_potential_A": [[-2.13, 4.25, 6.54], [-4.24, 6.36, 7.9], [-4.23, 4.24, 9.16], [-2.12, 6.36, 9.16], [-2.12, 4.24, 10.42], [-4.24, 6.36, 11.72], [-2.12, 4.24, 13.59], [-4.24, 6.36, 14.93], [-4.24, 4.24, 16.2], [-2.12, 6.36, 16.2], [-2.12, 4.24, 17.47], [-4.24, 6.36, 18.81], [-2.12, 4.24, 20.68], [-4.27, 6.39, 22.03], [-4.24, 4.25, 23.25], [-2.13, 6.36, 23.25], [-2.12, 4.24, 24.5], [-4.46, 6.6, 25.9], [-6.37, 4.25, 6.54], [0.0, 2.12, 7.9], [-8.47, 4.24, 9.16], [2.12, 2.12, 9.16], [-6.36, 4.24, 10.42], [-0.0, 2.12, 11.72], [-6.36, 4.24, 13.59], [-0.0, 2.12, 14.93], [0.0, 0.0, 16.2], [2.12, 2.12, 16.2], [-6.36, 4.24, 17.47], [-0.0, 2.12, 18.81], [-6.36, 4.24, 20.68], [0.02, 2.09, 22.03], [-8.47, 4.24, 23.29], [-6.35, 6.36, 23.29], [-6.31, 4.19, 24.57], [0.25, 1.91, 25.9], [2.11, 4.25, 6.54], [-4.24, 2.12, 7.9], [0.01, 4.24, 9.16], [-2.12, 2.12, 9.16], [2.12, 4.24, 10.42], [0.0, 6.36, 11.72], [2.12, 4.24, 13.59], [0.0, 6.36, 14.93], [-0.0, 4.24, 16.2], [-2.12, 2.12, 16.2], [2.12, 4.24, 17.47], [0.0, 6.36, 18.81], [2.12, 4.24, 20.68], [-4.24, 2.12, 22.0], [0.01, 4.23, 23.25], [-2.1, 2.12, 23.25], [2.07, 4.28, 24.56], [-4.24, 2.12, 25.65], [-0.6, 2.57, 38.26], [-1.13, 5.22, 37.49], [0.47, 3.64, 35.84], [-0.07, 6.29, 35.09], [-0.59, 2.58, 33.35], [-1.12, 5.23, 32.56], [0.55, 3.71, 30.8], [-0.06, 6.29, 30.13], [-0.59, 2.79, 28.11], [-1.01, 5.36, 27.75], [-5.9, 3.63, 38.26], [-6.43, 6.27, 37.49], [-4.83, 4.7, 35.84], [-5.37, 7.35, 35.09], [-5.88, 3.64, 33.35], [-6.41, 6.29, 32.56], [-4.81, 4.74, 30.83], [-5.21, 7.28, 30.0], [-5.87, 3.83, 28.51], [2.13, 2.13, 27.66], [1.52, 4.69, 38.26], [-3.25, 3.1, 37.49], [-1.65, 1.52, 35.84], [-2.19, 4.17, 35.09], [1.53, 4.7, 33.35], [-3.24, 3.11, 32.56], [-1.62, 1.55, 30.84], [-2.18, 4.18, 30.07], [1.72, 4.73, 28.51], [-3.24, 3.12, 27.73], [-3.78, 5.75, 38.26], [-4.31, 8.39, 37.49], [-2.71, 6.82, 35.84], [-7.49, 5.23, 35.09], [-3.76, 5.76, 33.35], [-4.3, 8.41, 32.56], [-2.65, 6.9, 30.81], [0.91, 1.15, 30.0], [-3.59, 5.76, 28.1], [0.01, 0.02, 27.66]], "relaxed_positions_A": [[-2.13, 4.25, 6.54], [-4.24, 6.36, 7.9], [-4.23, 4.24, 9.16], [-2.12, 6.36, 9.16], [-2.12, 4.24, 10.42], [-4.24, 6.36, 11.72], [-2.12, 4.24, 13.59], [-4.24, 6.36, 14.93], [-4.24, 4.24, 16.2], [-2.12, 6.36, 16.2], [-2.12, 4.24, 17.47], [-4.24, 6.36, 18.81], [-2.12, 4.24, 20.68], [-4.26, 6.38, 22.02], [-4.24, 4.25, 23.29], [-2.13, 6.36, 23.29], [-2.12, 4.24, 24.51], [-4.47, 6.6, 26.02], [-6.37, 4.25, 6.54], [0.0, 2.12, 7.9], [-8.47, 4.24, 9.16], [2.12, 2.12, 9.16], [-6.36, 4.24, 10.42], [0.0, 2.12, 11.72], [-6.36, 4.24, 13.59], [0.0, 2.12, 14.93], [0.0, 0.0, 16.2], [2.12, 2.12, 16.2], [-6.36, 4.24, 17.47], [0.0, 2.12, 18.81], [-6.36, 4.24, 20.68], [0.02, 2.1, 22.02], [-8.48, 4.24, 23.31], [-6.36, 6.36, 23.3], [-6.34, 4.22, 24.58], [0.24, 1.89, 26.02], [2.11, 4.25, 6.54], [-4.24, 2.12, 7.9], [0.01, 4.24, 9.16], [-2.12, 2.12, 9.16], [2.12, 4.24, 10.42], [0.0, 6.36, 11.72], [2.12, 4.24, 13.59], [0.0, 6.36, 14.93], [0.0, 4.24, 16.2], [-2.12, 2.12, 16.2], [2.12, 4.24, 17.47], [0.0, 6.36, 18.81], [2.12, 4.24, 20.68], [-4.24, 2.12, 22.01], [0.01, 4.23, 23.29], [-2.11, 2.11, 23.29], [2.1, 4.26, 24.58], [-4.24, 2.12, 25.82], [-0.55, 2.63, 38.48], [-1.08, 5.28, 37.71], [0.52, 3.7, 36.07], [-0.01, 6.35, 35.31], [-0.53, 2.64, 33.58], [-1.06, 5.29, 32.79], [0.56, 3.71, 31.03], [-0.0, 6.35, 30.35], [-0.59, 2.72, 28.3], [-1.05, 5.3, 27.91], [-5.85, 3.69, 38.48], [-6.38, 6.34, 37.71], [-4.78, 4.76, 36.07], [-5.31, 7.41, 35.31], [-5.83, 3.7, 33.58], [-6.36, 6.35, 32.79], [-4.8, 4.77, 31.03], [-5.22, 7.34, 30.19], [-5.85, 3.73, 28.67], [2.12, 2.12, 27.83], [1.57, 4.75, 38.48], [-3.2, 3.16, 37.71], [-1.6, 1.58, 36.07], [-2.13, 4.23, 35.31], [1.59, 4.76, 33.58], [-3.18, 3.17, 32.79], [-1.59, 1.56, 31.04], [-2.12, 4.24, 30.3], [1.62, 4.76, 28.67], [-3.19, 3.18, 27.91], [-3.73, 5.81, 38.48], [-4.26, 8.46, 37.71], [-2.66, 6.88, 36.07], [-7.43, 5.29, 35.31], [-3.71, 5.82, 33.58], [-4.24, 8.47, 32.79], [-2.65, 6.92, 31.04], [0.98, 1.13, 30.19], [-3.63, 5.77, 28.3], [0.0, 0.0, 27.83]], "largest_force_eV_per_A": 0.094}, "run_times": ["structure search with the learned potential PET-MAD and D3 (94 atoms): 149 s on 16 vCPUs (AMD EPYC).", "r²SCAN+rVV10 potentials and edges of a bulk crystal in our DFT code (6 atoms): 10 s on 16 vCPUs (AMD EPYC).", "HSE06 band edges of a bulk crystal in our DFT code (6 atoms): 66 s on 16 vCPUs (AMD EPYC).", "r²SCAN+rVV10 relaxation of a slab in our DFT code, 3 runs (54 to 94 atoms): 189 to 4,003 s each on 16 vCPUs (AMD EPYC).", "r²SCAN+rVV10 single point of a slab in our DFT code, 2 runs (54 to 94 atoms): 133 to 2,020 s each on 16 vCPUs (AMD EPYC).", "r²SCAN+rVV10 relaxation of a slab in our DFT code (40 atoms): 97 s on 16 vCPUs (AMD EPYC).", "r²SCAN+rVV10 single point of a slab in our DFT code (40 atoms): 60 s on 16 vCPUs (AMD EPYC)."]}